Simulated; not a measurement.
{"series": "Pairs of Sn on a site of Ga with a defect on a site of Ga in wurtzite GaN, at the charge -1", "what_changes": "the partner", "about": "These values are gathered from the members' own records, and the series may have further members that aren't given here. A pair of members is compared in the methods that have both. The methods disagree on it if two put it in opposite orders, each by more than any stated margin, and it's otherwise too close to tell if one is within that margin. Signs are counted likewise. A percentage is null where the mean size is within the margin. Agreement between methods doesn't show that they're right.", "quantities": [{"quantity": "the relaxation volume with the Fermi level tied to the valence band's edge, in Å³", "methods_and_checks": ["Plane-wave PAW DFT, from supercells' stresses, with each method on its own lattice. Against measurements, and as a share of their mean size, HSE06 missed the volumes of 12 dopants in Si, Ge, GaAs and diamond by 20% on average, the pressure shifts of 16 levels in Si, Ge, GaAs and InP by 19%, and the traceless dipoles of 6 defects in Si and diamond by 26%, with every clear sign right. Most of those levels' shifts are largely the band's own. No other host was checked, and so no oxide or nitride."], "members": [{"member": "Li on a site of Ga", "HSE06": 6.8, "DD-r²SCAN": 6.8, "r²SCAN": 6.8}, {"member": "a vacancy of Ga", "HSE06": 8.4, "DD-r²SCAN": 8.0, "r²SCAN": 7.7}], "agreement": {"margin": 0.7, "all methods": {"on_each_member's_sign": {"agree": 2, "disagree": 0}, "on_each_pair's_order": {"agree": 1, "disagree": 0}}, "DD-r²SCAN against HSE06": {"on_each_member's_sign": {"agree": 2, "disagree": 0}, "on_each_pair's_order": {"agree": 1, "disagree": 0}, "mean_difference": -0.2, "mean_absolute_difference_as_percent_of_the_mean_size": 2.6, "mean_absolute_difference_in_changes_between_members_as_percent_of_their_mean_size": 25.0}, "r²SCAN against HSE06": {"on_each_member's_sign": {"agree": 2, "disagree": 0}, "on_each_pair's_order": {"agree": 1, "disagree": 0}, "mean_difference": -0.35, "mean_absolute_difference_as_percent_of_the_mean_size": 4.6, "mean_absolute_difference_in_changes_between_members_as_percent_of_their_mean_size": 43.7}}}]}